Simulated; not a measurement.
{"reaction": "Nb(CH3O)5 + OH → Nb(CH3O)4(HCHO) + H2O", "what": "Abstraction in the gas: OH takes H from C.", "about": "One reaction of two uncharged molecules in the gas. The first is a precursor for atomic layer or chemical vapour deposition, a fragment of one or the product of its earlier exchanges, and the other a co-reactant, etchant, by-product or radical that it may meet. Such reactions run where doses overlap, and are only analogues of those on a surface. The reaction was listed by rule, so the same pair may react faster in another way, and its molecules may never have been made. Each is taken as a monomer, though some, such as BH3 and many of Al's, dimerise. Formulas show which atoms are joined, and no multiple bonds.", "method": {"program": "PySCF 2.15.1, in Gaussian basis sets with density fitting. Elements beyond Kr have scalar-relativistic core potentials, and lighter ones no relativity.", "search": "The learned potential OrbMol-v2 searched each molecule's shapes, conformers and spins. It sought the path from random guesses with the bonds half made, and by drawing the free molecules together, and followed each saddle down on both sides. Isomers of one complex are taken to interconvert freely.", "structures": "The lowest few forms of each molecule and the lowest path's saddles were relaxed in ωB97X-D3(BJ), in def2-TZVP with def2-SVP on C and H. So were that path's intermediates, and the reactants' complex and the deepest one where the potential binds them by over 34 kJ/mol, in one whole spin. That functional also gave the harmonic vibrations (by finite differences), the dipoles, the Mayer bond orders and the Hirshfeld charges, whose free atoms are spherical, spin-restricted Hartree–Fock ones.", "energies": "Single points on those structures in def2-TZVPD, with no counterpoise correction. ωB97M-V is the main method, and each molecule has the spin that is lowest in it. Open shells are unrestricted, and so is a singlet saddle, pair's complex or molecule with a partly filled d shell, where ωB97X-D3(BJ) finds that lower. Those states were tested for stability only in that functional, from which the others start. The d⁰ molecules of Cr, Ru and Os were tested too, unless a doubt says otherwise, but are taken as open shells only where all four functionals prefer that by 8 kJ/mol or more, since exact exchange favours it. Other singlet molecules are restricted and untested. r²SCAN has no exact exchange, and usually puts barriers too low. Spin–orbit coupling is left out, but for the levels of free O, OH and halogen atoms, which are from separate first-order PBE0 runs in our DFT code.", "thermal_terms": "Ideal gases at 1 bar, of rigid rotors with unscaled harmonic vibrations, each in one conformer. The entropy of modes under about 100 cm⁻¹ is damped by Grimme's formula. All the methods share these terms.", "rates": "Transition-state theory from the free reactants over each saddle, with Eckart's tunnelling. That is in series with their meeting, as hard spheres 5 Å across, and with the products' parting, by detailed balance with such a meeting (or for a single product, with its falling apart at kT/h). They're forward rates, in the limit of high pressure, with any complex in a steady state. An error of 10 kJ/mol changes one eightfold at 300 °C. The shared entropies' error can be tenfold too, and isn't in the spread."}, "known_errors": ["Against measurements on small molecules, ωB97M-V missed three of our five marks. Its reaction enthalpies are off by 7 kJ/mol on average (8%) in 27 cases with no transition metal, which passed, and by 20 (24%) in 14 with one, which missed. Its 16 rates of abstraction are off threefold on average, which passed. Its 12 other rates are off twentyfold, and their changes between like cases by 106%, which missed. The worst are its only two of transition metals: Ti(NMe2)4 with NH3 is ten million times too slow, for no known reason, and Fe(CO)4 with H2, which changes spin, 20,000 times too fast. Its 20 activation energies are off by 7 kJ/mol (42%), which missed. In that order CCSD(T), which lacks that Ti case, is off by 6%, 16%, elevenfold, eightfold and 21%. Four more cases have no calculated rate. Nearly all the rates are of silanes and germanes, and none is of Mo, W, Ru, Rh or Ir, nor of an exchange between centres, a silylation, an addition to an oxo or a transfer of O.", "In 47 random cases with a rate, most of them small, a separate search from other random starts gave one over ten times higher in 1 (2%), by 300,000 times, and over ten times lower in 2.", "DFT refines only the potential's lowest saddle for a stage, unless that fails. "], "molecules": {"Nb(CH3O)5": {"spin": "singlet", "reacting_bonds": ["C–H 1.10 Å, order 0.96"], "charges_e": ["Nb +1.00", "C -0.03"], "dipole_D": 1.19, "symmetry_number": 1}, "OH": {"spin": "doublet", "dipole_D": 1.75, "symmetry_number": 1}, "Nb(CH3O)4(HCHO)": {"spin": "doublet", "charges_e": ["Nb +1.00"], "dipole_D": 0.62, "symmetry_number": 1}, "H2O": {"spin": "singlet", "reacting_bonds": ["O–H 0.96 Å, order 1.00"], "dipole_D": 2.05, "symmetry_number": 2}}, "reaction_enthalpy_at_298_K_kJ_mol": {"ωB97M-V": -103.0, "PW6B95-D3(BJ)": -108.0, "PBE0-D3(BJ)": -108.3, "r²SCAN-D4": -114.7, "range": "11.7 kJ/mol, 11% of their mean size", "signs": "agree"}, "of_which_zero_point_kJ_mol": -5.3, "reaction_entropy_at_298_K_J_mol_K": 14.7, "ωB97M-V_reaction_free_energy_at_1_bar_kJ_mol": {"100 °C": -108.5, "200 °C": -110.1, "300 °C": -111.8, "400 °C": -113.6}, "paths": [{"whole_spin": "doublet", "tries": 224, "path": "The lowest found. A lower one may exist.", "stages": [{"saddle_between": "the reactants' complex and the products' complex, by descents on the potential, whose saddle is like this one", "imaginary_mode_cm-1": "560i", "enthalpy_over_the_free_reactants_at_298_K_kJ_mol": {"ωB97M-V": -72.7, "PW6B95-D3(BJ)": -76.4, "PBE0-D3(BJ)": -75.9, "r²SCAN-D4": -98.5, "range": "25.8 kJ/mol, 32% of their mean size", "signs": "agree"}, "of_which_zero_point_kJ_mol": 0.3, "entropy_at_298_K_J_mol_K": -159.1, "parting": ["C–H 1.22 Å, order 0.68"], "forming": ["O–H 1.56 Å, order 0.20"], "other_bonds_between_the_two": ["Nb–O 2.08 Å, order 0.73"], "charge_on_the_first_reactants_atoms_e": 0.2, "spin_on_them": 0.91, "structure_Å": "Nb 0.00 0.00 0.00; C -0.55 0.22 -2.98; H -1.30 -0.11 -3.72; H 0.42 -0.24 -3.23; H -0.44 1.32 -3.09; O -0.98 -0.11 -1.69; C -1.54 2.65 -0.47; H -2.05 1.82 0.27; H -2.03 2.23 -1.38; H -1.78 3.70 -0.26; O -0.28 2.29 -0.32; C 0.13 1.54 2.71; H -0.95 1.47 2.90; H 0.68 1.30 3.63; H 0.38 2.58 2.41; O 0.50 0.64 1.70; C 0.00 -2.99 -0.58; H -0.66 -2.78 -1.43; H 0.99 -3.29 -0.96; H -0.42 -3.82 0.02; O 0.12 -1.85 0.24; C 2.51 1.42 -1.15; H 2.70 2.01 -0.24; H 3.46 1.02 -1.53; H 2.08 2.09 -1.91; O 1.63 0.36 -0.87; O -1.92 0.34 0.73; H -2.56 -0.10 0.16"}], "lowest_complexes_found": [{"what": "the products' complex", "enthalpy_over_the_free_reactants_at_298_K_kJ_mol": {"ωB97M-V": -148.7, "PW6B95-D3(BJ)": -147.2, "PBE0-D3(BJ)": -147.3, "r²SCAN-D4": -160.5, "range": "13.3 kJ/mol, 9% of their mean size", "signs": "agree"}, "entropy_at_298_K_J_mol_K": -148.0, "parting": ["C–H 2.09 Å, order 0.14"], "forming": ["O–H 0.98 Å, order 0.90"], "other_bonds_between_the_two": ["Nb–O 2.41 Å, order 0.37"], "charge_on_the_first_reactants_atoms_e": 0.03, "spin_on_them": 0.97}, {"what": "the reactants' complex", "enthalpy_over_the_free_reactants_at_298_K_kJ_mol": {"ωB97M-V": -90.2, "PW6B95-D3(BJ)": -90.3, "PBE0-D3(BJ)": -85.8, "r²SCAN-D4": -102.5, "range": "16.7 kJ/mol, 18% of their mean size", "signs": "agree"}, "entropy_at_298_K_J_mol_K": -141.6, "parting": ["C–H 1.10 Å, order 0.96"], "forming": ["O–H 2.44 Å, order 0.00"], "other_bonds_between_the_two": ["Nb–O 1.97 Å, order 0.99"], "charge_on_the_first_reactants_atoms_e": 0.26, "spin_on_them": 1.0}]}], "rates": {"°C": [100, 200, 300, 400], "log10_rate_constant_cm3_per_molecule_and_s": {"ωB97M-V": [-9.3, -9.2, -9.2, -9.2], "PW6B95-D3(BJ)": [-9.3, -9.2, -9.2, -9.2], "PBE0-D3(BJ)": [-9.3, -9.2, -9.2, -9.2], "r²SCAN-D4": [-9.3, -9.2, -9.2, -9.1], "range": [0.0, 0.0, 0.0, 0.1]}, "ωB97M-V_log10_chance_per_collision": [0.0, 0.0, 0.0, -0.1], "ωB97M-V_limited_at_300_°C_by": "the reactants' meeting, so this is only a ceiling, and the need to line up can make the real rate far lower", "ωB97M-V_tunnelling_factor_at_the_highest_saddle": [1.0, 1.0, 1.0, 1.0]}, "doubts": ["Some of these results are doubtful; see the notes after them."], "notes_on_the_results": {"doubts": ["Its highest saddle lies below the free reactants in electronic energy, where transition-state theory overstates the rate. No barrier was sought on the way into the complex before it."]}, "run_times": ["search over shapes, conformers and spins, with the learned potential OrbMol-v2, 2 runs (25 to 26 atoms): 125 to 207 s each on 16 vCPUs (AMD EPYC).", "ωB97X-D3(BJ) relaxations and vibrations, and single points in four functionals, in PySCF, 2 runs (25 to 26 atoms): 2,175 to 5,722 s each on 16 vCPUs (AMD EPYC).", "search over shapes, conformers and spins, with the learned potential OrbMol-v2, 2 runs (2 to 3 atoms): 9 to 13 s each on 4 vCPUs (Intel Xeon).", "ωB97X-D3(BJ) relaxations and vibrations, and single points in four functionals, in PySCF, 2 runs (2 to 3 atoms): 7 to 18 s each on 4 vCPUs (AMD EPYC).", "search for a reaction's path, with the learned potential OrbMol-v2, 2 runs (28 atoms): 1,314 to 1,426 s each on 16 vCPUs (AMD EPYC).", "ωB97X-D3(BJ) saddle search and vibrations, and single points in four functionals, in PySCF (28 atoms): 5,174 s on 16 vCPUs (Intel Xeon).", "ωB97X-D3(BJ) relaxation of a complex, its vibrations, and single points in four functionals, in PySCF, 2 runs (28 atoms): 5,686 to 6,465 s each on 16 vCPUs (AMD EPYC)."]}